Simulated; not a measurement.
{"subject": "Segregation of Th to the Σ5 (310)[001] symmetric tilt boundary of Ir (fcc)", "series": ["Guests at the Σ5 (310)[001] symmetric tilt boundary of Ir (fcc), in which the guest changes", "Th at the grain boundaries of Ir (fcc), in which the boundary changes", "Th at the Σ5 (310)[001] symmetric tilt boundary of fcc metals, in which the host changes"], "method": "Plane-wave PAW r²SCAN, at a cutoff of 570 eV, with no spin–orbit coupling, zero-point energy or entropy. The periodic cell has 176 sites and one guest for every 0.94 nm² of the boundary, 9.8 Å from its images. Its size is fixed, and its second boundary, whose atoms are held, is 13.8 Å away. The learned potential PET-MAD proposed forms at the boundary from 21 starts. r²SCAN relaxed 2 of those forms, mostly the likeliest to be lowest. The perfect crystal, in a cell of 108 sites, was searched likewise. The starts had the guest both on sites and in holes, and an atom that it replaces goes to the perfect crystal. A guest beside a vacancy wasn't tried, and a large one may lie lower there. Relaxations ran to 0.015 eV/Å, looser than the program's default, on 4 k-points with a Gaussian smearing of 0.25 eV. Each energy is a single point on 23 k-points, at a smearing of 0.15 eV, with a search for lower electronic states, extrapolated to no smearing. In those the program solves a few k-points and interpolates to the rest, which isn't its default, and the search's trials take a coarser mesh. The other cells' meshes are about as dense. The other methods are such single points on r²SCAN's lowest structures, scaled to their own volume of Ir: PBEsol (330 eV, lengths × 0.9959) and RPBE (330 eV, lengths × 1.011). Neighbours are an element's atoms up to 1.25 times as far as its nearest. A segregation energy is a form's energy less that of the guest's lowest form in the perfect crystal, so a negative one means that the boundary binds it. Whether the guest would dissolve or precipitate isn't tested.", "known_errors": "In our tests on 14 cases in metals, twice the area moved the lowest segregation energy by 0.04 eV on average (6% of the mean size, and at most 0.20 eV), and the change in the work of separation by 0.05 eV on average (5% of the mean size, and at most 0.39 eV). Harder searches on other potentials found a form over 0.05 eV lower, in the bulk or at the boundary, in none of 40 random cases, and on the faces in 1 of 40.", "lab_check": "This sort missed its lab check, of segregation energies in metals. Differences between guests' enthalpies in one metal were off by 0.43 eV, or 139% of their measured size. The median of three of our higher-energy boundaries stood for a polycrystal. Ours is the lowest site's energy at 0 K, while a measurement is made hot, and averages over many sites.", "clean_boundary": {"method": "r²SCAN", "crystal": "fcc", "sigma": 5, "disorientation_deg": 36.87, "energy_J_m2": 1.66, "excess_volume_A": 0.41, "work_of_separation_J_m2": 5.01, "roomiest_hole_radius_A": 2.13, "roomiest_hole_radius_in_the_bulk_A": 1.92, "repeat_in_coincidence_cells": 1, "found_by": "A search of 1,660 trials on interatomic potentials, ranked by the learned PET-MAD, varied the grains' slide, the boundary's number of atoms and its repeat, at the crystal's composition. r²SCAN relaxed the lowest candidates, and this is the lowest of those that ended soundly, or the simplest that ties with it."}, "in_the_perfect_crystal": [{"form": "in place of Ir", "r²SCAN": {"site_without_the_guest": {"neighbours": "12 Ir at a mean 2.72 Å", "Voronoi_volume_A3": 14.2}, "guest_to_neighbours_A": {"Ir": [2.81, 2.81, 2.81, 2.81, 2.81, 2.81, 2.81, 2.81, 2.81, 2.81, 2.81, 2.81]}, "guest_Voronoi_volume_A3": 15.7, "largest_move_of_the_host_A": 0.09, "guest_Bader_charge_e": 1.69}}], "at_the_boundary": [{"form": "in place of Ir, 1.1 Å from the plane (the roomiest site)", "such_places_per_nm2": 8.56, "r²SCAN": {"site_without_the_guest": {"neighbours": "10 Ir at a mean 2.75 Å", "Voronoi_volume_A3": 16.6}, "guest_off_that_site_A": 0.51, "guest_to_neighbours_A": {"Ir": [2.84, 2.84, 2.86, 2.87, 2.99, 3.03, 3.03, 3.06, 3.06, 3.08, 3.21, 3.22, 3.22, 3.29]}, "guest_Voronoi_volume_A3": 19.0, "largest_move_of_the_host_A": 0.28, "guest_Bader_charge_e": 1.91, "segregation_energy_eV": -3.96}}, {"form": "in place of Ir, 3.5 Å from the plane (the tightest site)", "such_places_per_nm2": 8.56, "r²SCAN": {"site_without_the_guest": {"neighbours": "12 Ir at a mean 2.71 Å", "Voronoi_volume_A3": 14.1}, "guest_to_neighbours_A": {"Ir": [2.76, 2.76, 2.77, 2.77, 2.8, 2.85, 2.85, 2.88, 2.91, 2.95, 2.95, 3.01]}, "guest_Voronoi_volume_A3": 16.4, "largest_move_of_the_host_A": 0.39, "guest_Bader_charge_e": 1.73, "segregation_energy_eV": -0.84}}], "lowest_form": {"segregation_energy_eV": {"r²SCAN": -3.96, "PBEsol": -3.9, "RPBE": -3.61}, "agreement": "The methods agree on the sign. In r²SCAN, PBEsol and RPBE the boundary binds the guest. They span 0.35 eV, or 9% of the largest."}, "cohesion": {"method": "The cell is parted at the weakest cut that was found for the clean boundary (others may be as weak) by 13 Å of vacuum, with a dipole correction, and relaxed. The change in the work of separation is the guest's energy on the faces less that in its lowest form at the boundary (Rice and Wang's measure), so a positive one strengthens it and a negative one embrittles it. This is ideal brittle parting, with no plasticity, and it matters only as far as the guest gathers there. r²SCAN relaxed 3 of the potential's forms on the faces. Some places that would also draw an added Ir atom out of the perfect crystal aren't counted for an added guest.", "lab_check": "This sort passed its lab check, of the sign of a guest's effect on cohesion in metals. Most of those measurements are loose, and the size of the change is unchecked.", "with_the_guest_in_its_lowest_form_on_or_just_under_either_face": {"form": "in place of Ir, 0.6 Å beyond the outermost plane of a face", "r²SCAN": {"site_without_the_guest": {"neighbours": "6 Ir at a mean 2.62 Å"}, "guest_off_that_site_A": 0.56, "guest_to_neighbours_A": {"Ir": [2.85, 2.85, 2.9, 2.91, 3.0, 3.01]}, "largest_move_of_the_host_A": 0.07, "guest_Bader_charge_e": 1.83, "change_in_work_function_eV": -1.03, "segregation_energy_eV": -5.41}, "change_in_work_of_separation_eV_per_guest": {"r²SCAN": -1.45, "PBEsol": -1.4, "RPBE": -1.06}, "at_this_coverage": {"r²SCAN": {"J_m2": -0.25, "percent_of_the_clean_work": -5.0}}, "agreement": "The methods agree on the sign. In r²SCAN, PBEsol and RPBE it lowers the work of separation of the boundary. They span 0.39 eV, or 27% of the largest."}, "with_the_guest_left_where_that_cut_finds_it": {"form": "in place of Ir, 0.2 Å beyond the outermost plane of a face", "r²SCAN": {"site_without_the_guest": {"neighbours": "8 Ir at a mean 2.67 Å"}, "guest_off_that_site_A": 0.79, "guest_to_neighbours_A": {"Ir": [2.83, 2.83, 2.87, 2.87, 3.18, 3.19, 3.21, 3.22]}, "largest_move_of_the_host_A": 0.08, "guest_Bader_charge_e": 1.84, "change_in_work_function_eV": -0.72, "segregation_energy_eV": -5.12}, "change_in_work_of_separation_eV_per_guest": {"r²SCAN": -1.16, "PBEsol": -1.09, "RPBE": -0.82}, "at_this_coverage": {"r²SCAN": {"J_m2": -0.2, "percent_of_the_clean_work": -4.0}}, "agreement": "The methods agree on the sign. In r²SCAN, PBEsol and RPBE it lowers the work of this parting, which isn't the easiest. They span 0.34 eV, or 29% of the largest."}}, "structure": {"about": "The lowest form at the boundary, relaxed in r²SCAN, in Å, from the guest outwards. The boundary is normal to z.", "cell": [[7.69, 6.079, 0.0], [-7.69, 6.079, 0.0], [0.0, 0.0, 27.56]], "atoms": "Th 0.00 0.00 0.00; Ir -2.06 1.51 1.24; Ir 2.06 1.51 1.24; Ir -2.05 -2.00 0.03; Ir 2.05 -2.00 0.03; Ir 0.00 -2.40 -1.79; Ir 1.98 1.92 -1.24; Ir -1.99 1.92 -1.24; Ir 1.92 -0.55 -2.31; Ir -1.92 -0.55 -2.31; Ir 0.00 0.91 2.95; Ir 0.00 1.32 -2.93; Ir -1.92 -0.95 2.40; Ir 1.93 -0.95 2.40; Ir 0.00 -2.80 1.73; Ir 0.00 3.31 1.75; Ir -3.82 0.08 -0.47; Ir 3.82 0.08 -0.47; Ir 0.00 3.71 -1.71; Ir 0.00 -1.12 -4.14; Ir 0.00 -1.55 4.14; Ir -1.94 4.23 0.03; Ir 1.94 4.23 0.03; Ir 1.92 -4.23 -1.26; Ir -1.92 -4.23 -1.26; Ir 3.84 -2.32 -1.78; Ir -3.85 -2.32 -1.78; Ir -1.92 2.68 3.60; Ir 1.92 2.69 3.60; Ir -3.87 0.88 2.98; Ir 3.87 0.88 2.98; Ir -3.84 1.30 -2.96; Ir 3.85 1.30 -2.96; Ir -1.92 -2.95 -3.60; Ir 1.92 -2.95 -3.60; Ir -3.82 -2.74 1.81; Ir 3.82 -2.74 1.81; Ir -1.91 3.12 -3.61; Ir 1.91 3.12 -3.61; Ir -1.91 0.26 4.80; Ir 1.92 0.26 4.80; Ir 1.91 0.70 -4.76; Ir -1.91 0.70 -4.76; Ir 1.90 -3.40 3.55; Ir -1.90 -3.40 3.55; Ir 0.00 -4.82 -2.97; Ir 0.00 2.07 5.43; Ir -3.86 -1.13 -4.19; Ir 3.86 -1.13 -4.19; Ir -3.85 -1.55 4.20; Ir 3.86 -1.55 4.20; Ir 0.00 2.54 -5.41; Ir 0.00 -5.23 2.95; Ir 0.00 -6.00 -0.48; Ir -5.77 1.36 1.20; Ir 5.78 1.36 1.20; Ir 0.00 4.52 4.18; Ir -5.76 -0.57 -2.31; Ir 5.77 -0.57 -2.31; Ir -5.76 -0.98 2.43; Ir 5.76 -0.98 2.43; Ir 0.00 -3.56 -5.38; Ir 0.00 4.94 -4.16; Ir -1.92 -1.71 -6.00; Ir 1.92 -1.71 -6.00; Ir 0.00 0.09 -6.58; Ir 0.00 -0.39 6.60; Ir -1.92 -2.19 5.98; Ir 1.92 -2.19 5.98; Ir 0.00 -4.03 5.39; Ir -3.85 2.06 5.40; Ir 3.85 2.06 5.40; Ir -3.84 2.52 -5.38; Ir 3.84 2.52 -5.38; Ir -1.92 3.89 6.01; Ir 1.93 3.89 6.01; Ir -5.77 0.70 -4.78; Ir 5.77 0.70 -4.78; Ir -5.77 0.25 4.82; Ir 5.78 0.25 4.82; Ir -3.84 0.10 -6.59; Ir -1.92 1.45 7.24; Ir 1.93 1.45 7.24; Ir 3.84 0.10 -6.59; Ir -3.84 -0.38 6.62; Ir 3.84 -0.38 6.62; Ir -1.93 4.38 -6.01; Ir 1.93 4.38 -6.01; Ir -1.92 1.94 -7.21; Ir 1.92 1.94 -7.21; Ir 0.00 -2.31 -7.82; Ir 0.00 -2.84 7.80; Ir 0.00 3.25 7.81; Ir -1.92 -4.14 -7.20; Ir 1.93 -4.14 -7.20; Ir -1.92 -0.48 -8.42; Ir 1.92 -0.48 -8.42; Ir 0.00 3.77 -7.81; Ir -1.92 -1.00 8.43; Ir 1.92 -1.00 8.43; Ir 0.00 5.70 6.62; Ir 0.00 -5.98 -6.58; Ir -3.84 -2.31 -7.82; Ir 3.85 -2.31 -7.82; Ir 0.00 0.81 9.05; Ir 0.00 1.34 -8.99; Ir -3.84 -2.84 7.81; Ir 3.84 -2.84 7.81; Ir -5.76 1.45 7.24; Ir 5.77 1.45 7.24; Ir -3.84 0.81 9.05; Ir 3.85 0.81 9.05; Ir -3.84 1.34 -8.99; Ir 3.85 1.34 -8.99; Ir 0.00 -4.74 -8.99; Ir -1.92 2.63 9.65; Ir 1.93 2.63 9.65; Ir -5.76 -0.47 -8.42; Ir 5.77 -0.47 -8.42; Ir -1.92 -2.92 -9.63; Ir 1.92 -2.92 -9.63; Ir -5.76 -1.00 8.44; Ir 5.77 -1.00 8.44; Ir 0.00 -1.06 -10.26; Ir -1.92 3.16 -9.63; Ir 1.93 3.16 -9.63; Ir 0.00 -1.64 10.21; Ir -1.92 -3.45 9.65; Ir 1.93 -3.45 9.65; Ir 0.00 -5.27 9.05; Ir -3.84 -1.06 -10.26; Ir 3.85 -1.06 -10.26; Ir -1.92 0.17 10.87; Ir 1.93 0.17 10.87; Ir -3.84 -1.64 10.22; Ir 3.85 -1.64 10.22; Ir -1.92 0.74 -10.86; Ir 1.93 0.74 -10.86; Ir 0.00 4.44 10.22; Ir 0.00 5.02 -10.25; Ir 0.00 2.60 -11.35; Ir 0.00 2.01 11.49; Ir 0.00 -3.48 -11.35; Ir 0.00 -4.07 11.49; Ir -3.84 2.60 -11.35; Ir 3.85 2.60 -11.35; Ir -3.84 2.01 11.49; Ir 3.85 2.01 11.49; Ir -5.76 0.17 10.87; Ir 5.77 0.17 10.87; Ir -5.76 0.74 -10.85; Ir 5.77 0.74 -10.85; Ir -1.92 -1.67 -12.07; Ir 1.93 -1.67 -12.07; Ir -1.92 -2.27 12.09; Ir 1.93 -2.27 12.09; Ir 0.00 0.26 -12.57; Ir 0.00 -0.44 12.59; Ir -1.92 3.80 12.09; Ir 1.93 3.80 12.09; Ir -1.92 4.41 -12.07; Ir 1.93 4.41 -12.07; Ir -3.84 0.26 -12.57; Ir 3.85 0.26 -12.57; Ir -3.84 -0.44 12.59; Ir 3.85 -0.44 12.59; Ir -1.92 1.37 13.31; Ir 1.93 1.37 13.31; Ir 0.00 5.64 12.59; Ir 0.00 -5.82 -12.57; Ir 0.00 -2.78 -13.75; Ir 0.00 3.30 -13.75; Ir -3.84 -2.78 -13.75; Ir 3.85 -2.78 -13.75; Ir -5.76 1.37 13.31; Ir 5.77 1.37 13.31"}, "run_times": ["relaxations with the learned potential PET-MAD, which propose the guest's sites, 3 runs (108 to 176 atoms): 124 to 358 s each on 16 vCPUs (AMD EPYC, Intel Xeon).", "r²SCAN relaxation, 4 runs (108 to 109 atoms): 135 to 520 s each on 8 vCPUs (AMD EPYC).", "r²SCAN single point, with a search for lower electronic states, in the DFT code, 2 runs (108 atoms): 302 to 308 s each on 16 vCPUs (AMD EPYC).", "PBEsol stresses of the perfect crystal, for its lattice, in the DFT code (1 atoms): 5 s on 16 vCPUs (AMD EPYC).", "PBEsol single point, with a search for lower electronic states, in the DFT code, 2 runs (108 atoms): 139 to 169 s each on 8 vCPUs (AMD EPYC).", "RPBE stresses of the perfect crystal, for its lattice, in the DFT code (1 atoms): 5 s on 16 vCPUs (AMD EPYC).", "RPBE single point, with a search for lower electronic states, in the DFT code, 2 runs (108 atoms): 145 to 184 s each on 8 vCPUs (AMD EPYC).", "r²SCAN relaxation, 2 runs (176 atoms): 16 to 35 s each on one H100.", "r²SCAN relaxation, 2 runs (176 atoms): 393 to 488 s each on 16 vCPUs (AMD EPYC).", "r²SCAN relaxation, 5 runs (176 atoms): 17 to 32 s each on one H200.", "r²SCAN single point, with a search for lower electronic states, in the DFT code, 4 runs (176 atoms): 63 to 105 s each on one H200.", "PBEsol single point, with a search for lower electronic states, in the DFT code, 2 runs (176 atoms): 29 to 34 s each on one H200.", "RPBE single point, with a search for lower electronic states, in the DFT code, 2 runs (176 atoms): 31 to 37 s each on one H200.", "r²SCAN single point, with a search for lower electronic states, in the DFT code, 2 runs (176 atoms): 1,888 to 2,221 s each on 32 vCPUs (AMD EPYC).", "PBEsol single point, with a search for lower electronic states, in the DFT code, 3 runs (176 atoms): 856 to 1,019 s each on 16 vCPUs (AMD EPYC).", "RPBE single point, with a search for lower electronic states, in the DFT code, 3 runs (176 atoms): 926 to 1,059 s each on 16 vCPUs (AMD EPYC)."]}